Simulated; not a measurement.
{"reaction": "Mo((CH3)3CN)2(N(CH3)2)2 + HCl → Mo((CH3)3CN)2(N(CH3)2)Cl + HN(CH3)2", "what": "Protolysis in the gas: the Cl of HCl takes the place of N(CH3)2 on Mo, and that leaves with its H.", "abbreviations": {"(CH3)3CN": "tert-butylimido, bound by N"}, "about": "One reaction of two uncharged molecules in the gas. The first is a precursor for atomic layer or chemical vapour deposition, a fragment of one or the product of its earlier exchanges, and the other a co-reactant, etchant, by-product or radical that it may meet. Such reactions run where doses overlap, and are only analogues of those on a surface. The reaction was listed by rule, so the same pair may react faster in another way, and its molecules may never have been made. Each is taken as a monomer, though some, such as BH3 and many of Al's, dimerise. Formulas show which atoms are joined, and no multiple bonds.", "method": {"program": "PySCF 2.15.1, in Gaussian basis sets with density fitting. Elements beyond Kr have scalar-relativistic core potentials, and lighter ones no relativity.", "search": "The learned potential OrbMol-v2 searched each molecule's shapes, conformers and spins. It sought the path from random guesses with the bonds half made, and by drawing the free molecules together, and followed each saddle down on both sides. Isomers of one complex are taken to interconvert freely.", "structures": "The lowest few forms of each molecule and the lowest path's saddles were relaxed in ωB97X-D3(BJ), in def2-TZVP with def2-SVP on C and H. So were that path's intermediates, and the reactants' complex and the deepest one where the potential binds them by over 34 kJ/mol, in one whole spin. That functional also gave the harmonic vibrations (by finite differences), the dipoles, the Mayer bond orders and the Hirshfeld charges, whose free atoms are spherical, spin-restricted Hartree–Fock ones.", "energies": "Single points on those structures in def2-TZVPD, with no counterpoise correction. ωB97M-V is the main method, and each molecule has the spin that is lowest in it. Open shells are unrestricted, and so is a singlet saddle, pair's complex or molecule with a partly filled d shell, where ωB97X-D3(BJ) finds that lower. Those states were tested for stability only in that functional, from which the others start. The d⁰ molecules of Cr, Ru and Os were tested too, unless a doubt says otherwise, but are taken as open shells only where all four functionals prefer that by 8 kJ/mol or more, since exact exchange favours it. Other singlet molecules are restricted and untested. r²SCAN has no exact exchange, and usually puts barriers too low. Spin–orbit coupling is left out, but for the levels of free O, OH and halogen atoms, which are from separate first-order PBE0 runs in our DFT code.", "thermal_terms": "Ideal gases at 1 bar, of rigid rotors with unscaled harmonic vibrations, each in one conformer. The entropy of modes under about 100 cm⁻¹ is damped by Grimme's formula. All the methods share these terms."}, "known_errors": ["Against measurements on small molecules, ωB97M-V missed three of our five marks. Its reaction enthalpies are off by 7 kJ/mol on average (8%) in 27 cases with no transition metal, which passed, and by 20 (24%) in 14 with one, which missed. Its 16 rates of abstraction are off threefold on average, which passed. Its 12 other rates are off twentyfold, and their changes between like cases by 106%, which missed. The worst are its only two of transition metals: Ti(NMe2)4 with NH3 is ten million times too slow, for no known reason, and Fe(CO)4 with H2, which changes spin, 20,000 times too fast. Its 20 activation energies are off by 7 kJ/mol (42%), which missed. In that order CCSD(T), which lacks that Ti case, is off by 6%, 16%, elevenfold, eightfold and 21%. Four more cases have no calculated rate. Nearly all the rates are of silanes and germanes, and none is of Mo, W, Ru, Rh or Ir, nor of an exchange between centres, a silylation, an addition to an oxo or a transfer of O.", "In 47 random cases with a rate, most of them small, a separate search from other random starts gave one over ten times higher in 1 (2%), by 300,000 times, and over ten times lower in 2.", "DFT refines only the potential's lowest saddle for a stage, unless that fails. "], "molecules": {"Mo((CH3)3CN)2(N(CH3)2)2": {"spin": "singlet", "reacting_bonds": ["Mo–N 1.96 Å, order 0.81"], "charges_e": ["Mo +0.76"], "dipole_D": 0.44, "symmetry_number": 2}, "HCl": {"spin": "singlet", "reacting_bonds": ["H–Cl 1.28 Å, order 0.99"], "dipole_D": 1.26, "symmetry_number": 1}, "Mo((CH3)3CN)2(N(CH3)2)Cl": {"spin": "singlet", "reacting_bonds": ["Mo–Cl 2.32 Å, order 0.90"], "charges_e": ["Mo +0.72"], "dipole_D": 4.26, "symmetry_number": 1}, "HN(CH3)2": {"spin": "singlet", "reacting_bonds": ["H–N 1.01 Å, order 0.98"], "dipole_D": 1.07, "symmetry_number": 1}}, "reaction_enthalpy_at_298_K_kJ_mol": {"ωB97M-V": -76.3, "PW6B95-D3(BJ)": -80.4, "PBE0-D3(BJ)": -78.1, "r²SCAN-D4": -78.8, "range": "4.1 kJ/mol, 5% of their mean size", "signs": "agree"}, "of_which_zero_point_kJ_mol": 15.8, "reaction_entropy_at_298_K_J_mol_K": 22.1, "ωB97M-V_reaction_free_energy_at_1_bar_kJ_mol": {"100 °C": -85.1, "200 °C": -87.9, "300 °C": -90.5, "400 °C": -93.2}, "paths": [{"whole_spin": "singlet", "tries": 284, "path": "The lowest found, which DFT didn't confirm whole, so it has no rate. A lower one may exist.", "stages": [{"imaginary_mode_cm-1": "140i", "enthalpy_over_the_free_reactants_at_298_K_kJ_mol": {"ωB97M-V": -9.6, "PW6B95-D3(BJ)": -11.0, "PBE0-D3(BJ)": -9.3, "r²SCAN-D4": -7.8, "range": "3.2 kJ/mol, 34% of their mean size", "signs": "agree"}, "of_which_zero_point_kJ_mol": 2.8, "entropy_at_298_K_J_mol_K": -129.1, "parting": ["Mo–N 1.95 Å, order 0.81", "H–Cl 1.28 Å, order 0.97"], "forming": ["Mo–Cl 4.10 Å, order 0.03", "H–N 4.46 Å, order 0.00"], "charge_on_the_first_reactants_atoms_e": -0.06, "structure_Å": "Mo 0.00 0.00 0.00; C -2.07 2.52 -2.46; H -2.27 3.50 -2.93; H -2.95 2.24 -1.86; H -1.94 1.77 -3.25; C -0.82 2.59 -1.56; C 0.40 2.96 -2.41; H 1.30 2.99 -1.78; H 0.56 2.21 -3.20; H 0.27 3.95 -2.88; C -1.03 3.62 -0.44; H -0.15 3.66 0.21; H -1.22 4.62 -0.85; H -1.89 3.32 0.18; N -0.62 1.29 -0.98; C 2.84 2.34 0.70; H 3.08 2.10 -0.34; H 1.97 3.01 0.72; H 3.70 2.88 1.14; C 2.55 1.06 1.49; C 3.77 0.12 1.44; H 4.65 0.61 1.89; H 3.55 -0.80 2.00; H 4.00 -0.14 0.40; C 2.19 1.40 2.94; H 1.97 0.48 3.51; H 3.02 1.93 3.44; H 1.30 2.05 2.97; N 1.43 0.37 0.90; C -0.22 -1.72 -2.46; H -0.99 -0.95 -2.64; H 0.52 -1.66 -3.28; H -0.71 -2.71 -2.51; N 0.41 -1.51 -1.17; C 1.44 -2.48 -0.89; H 1.03 -3.51 -0.85; H 2.22 -2.48 -1.68; H 1.93 -2.27 0.07; C -2.81 -0.19 1.08; H -2.97 0.25 0.09; H -3.38 -1.13 1.14; H -3.22 0.50 1.84; N -1.39 -0.42 1.30; C -1.12 -0.97 2.62; H -0.05 -1.11 2.77; H -1.62 -1.94 2.76; H -1.49 -0.29 3.42; Cl 3.07 0.22 -2.71; H 3.08 1.36 -3.29"}, {"no_saddle_in_DFT": "The potential has one between an intermediate and the products' complex. Its run crashed, or ran out of time or memory."}], "lowest_complexes_found": [{"what": "the products' complex", "enthalpy_over_the_free_reactants_at_298_K_kJ_mol": {"ωB97M-V": -126.3, "PW6B95-D3(BJ)": -128.5, "PBE0-D3(BJ)": -124.5, "r²SCAN-D4": -125.8, "range": "4.0 kJ/mol, 3% of their mean size", "signs": "agree"}, "entropy_at_298_K_J_mol_K": -177.4, "parting": ["Mo–N 2.32 Å, order 0.40", "H–Cl 2.48 Å, order 0.03"], "forming": ["Mo–Cl 2.45 Å, order 0.79", "H–N 1.02 Å, order 0.93"], "charge_on_the_first_reactants_atoms_e": 0.21}]}], "run_times": ["search over shapes, conformers and spins, with the learned potential OrbMol-v2, 2 runs (39 to 47 atoms): 149 to 395 s each on 16 vCPUs (AMD EPYC, Intel Xeon).", "ωB97X-D3(BJ) relaxations and vibrations, and single points in four functionals, in PySCF, 2 runs (39 to 47 atoms): 5,830 to 9,578 s each on 32 vCPUs (AMD EPYC, Intel Xeon).", "search over shapes, conformers and spins, with the learned potential OrbMol-v2, 2 runs (2 to 10 atoms): 10 to 25 s each on 4 vCPUs (AMD EPYC).", "ωB97X-D3(BJ) relaxations and vibrations, and single points in four functionals, in PySCF, 2 runs (2 to 10 atoms): 8 to 95 s each on 4 vCPUs (AMD EPYC).", "search for a reaction's path, with the learned potential OrbMol-v2 (49 atoms): 6,317 s on 16 vCPUs (AMD EPYC).", "ωB97X-D3(BJ) saddle search and vibrations, and single points in four functionals, in PySCF (49 atoms): 12,109 s on 32 vCPUs (AMD EPYC).", "a saddle search in PySCF, with no result as it passed its time limit: 60,004 s on 32 vCPUs (AMD EPYC).", "a saddle search in PySCF, with no result as it passed its time limit: 60,004 s on 60 vCPUs (Intel Xeon).", "ωB97X-D3(BJ) relaxation of a complex, its vibrations, and single points in four functionals, in PySCF, 2 runs (49 atoms): 17,491 to 31,302 s each on 32 vCPUs (AMD EPYC).", "search for a reaction's path, with the learned potential OrbMol-v2 (49 atoms): 5,997 s on 32 vCPUs (AMD EPYC)."]}